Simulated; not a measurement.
{"series": "Adsorption of HNMe2 on β-Si₃N₄(0001)", "what_changes": "how the surface is ended", "about": "These values are gathered from the members' own records, and the series may have further members that aren't given here. A pair of members is compared in the methods that have both. The methods disagree on it if two put it in opposite orders, each by more than any stated margin, and it's otherwise too close to tell if one is within that margin. Signs are counted likewise. A percentage is null where the mean size is within the margin. Agreement between methods doesn't show that they're right.", "quantities": [{"quantity": "adsorption energy, in eV", "methods_and_checks": ["Plane-wave PAW DFT, with one adsorbate in a periodic slab's cell. A learned potential proposed the poses, r²SCAN+rVV10 relaxed the best, and the other functionals took its lowest structure, which they relaxed again on metals and left as it was elsewhere, so another form may be lower in them. Each value is for the lowest structure found in which the adsorbate stays whole, counted from the clean slab and the free adsorbate, and is negative for binding. A member that reacted in every start, or in effect in its lowest structure, is missing. Reactions weren't searched for and no barrier was calculated, so a member with no remark on a lower product may be only metastable too. Members can also differ in their cell, as each one's coverage shows, and unlike surfaces in their slab's thickness and in how fully they're ended."], "members": [{"member": "bare β-Si₃N₄(0001)", "note": "0.7 per nm²; N bonded to the surface's Si at 1.88 Å, hydrogen-bonded; counted from a metastable form of the clean slab; its class is unchecked against measurements", "r²SCAN+rVV10": -3.0, "rev-vdW-DF2": -2.8, "RPBE-D3": -2.64, "HSE06-D3": -3.07, "ωB97M-V": -3.03}, {"member": "β-Si₃N₄(0001) with 6.0 Cl and 6.0 NH per nm²", "note": "0.7 per nm²; no bond to the surface; its class is unchecked against measurements", "r²SCAN+rVV10": -0.3, "rev-vdW-DF2": -0.27, "RPBE-D3": -0.29, "HSE06-D3": -0.31, "ωB97M-V": -0.33}, {"member": "β-Si₃N₄(0001) with 6.0 F and 6.0 NH per nm²", "note": "0.7 per nm²; hydrogen-bonded; its class is unchecked against measurements", "r²SCAN+rVV10": -0.54, "rev-vdW-DF2": -0.5, "RPBE-D3": -0.5, "HSE06-D3": -0.55, "ωB97M-V": -0.53}, {"member": "β-Si₃N₄(0001) with 6.0 Si–H and 6.0 NH per nm²", "note": "0.7 per nm²; hydrogen-bonded; its class is unchecked against measurements", "r²SCAN+rVV10": -0.5, "rev-vdW-DF2": -0.47, "RPBE-D3": -0.52, "HSE06-D3": -0.54, "ωB97M-V": -0.54}, {"member": "β-Si₃N₄(0001) with 6.0 NH₂ and 6.0 NH per nm²", "note": "0.7 per nm²; hydrogen-bonded; its class is unchecked against measurements", "r²SCAN+rVV10": -0.41, "rev-vdW-DF2": -0.35, "RPBE-D3": -0.43, "HSE06-D3": -0.41, "ωB97M-V": -0.41}, {"member": "β-Si₃N₄(0001) with 6.0 OH and 6.0 NH per nm²", "note": "0.7 per nm²; hydrogen-bonded; counted from a metastable form of the clean slab; its class is unchecked against measurements", "r²SCAN+rVV10": -0.85, "rev-vdW-DF2": -0.84, "RPBE-D3": -0.81, "HSE06-D3": -0.85, "ωB97M-V": -0.76}], "agreement": {"margin": 0.05, "all methods": {"on_each_member's_sign": {"agree": 6, "disagree": 0}, "on_each_pair's_order": {"agree": 14, "disagree": 0, "too_close_to_tell": 1}}, "rev-vdW-DF2 against r²SCAN+rVV10": {"on_each_member's_sign": {"agree": 6, "disagree": 0}, "on_each_pair's_order": {"agree": 14, "disagree": 0, "too_close_to_tell": 1}, "mean_difference": 0.0617, "mean_absolute_difference_as_percent_of_the_mean_size": 6.6, "mean_absolute_difference_in_changes_between_members_as_percent_of_their_mean_size": 7.1}, "RPBE-D3 against r²SCAN+rVV10": {"on_each_member's_sign": {"agree": 6, "disagree": 0}, "on_each_pair's_order": {"agree": 14, "disagree": 0, "too_close_to_tell": 1}, "mean_difference": 0.0683, "mean_absolute_difference_as_percent_of_the_mean_size": 8.7, "mean_absolute_difference_in_changes_between_members_as_percent_of_their_mean_size": 14.2}, "HSE06-D3 against r²SCAN+rVV10": {"on_each_member's_sign": {"agree": 6, "disagree": 0}, "on_each_pair's_order": {"agree": 14, "disagree": 0, "too_close_to_tell": 1}, "mean_difference": -0.0217, "mean_absolute_difference_as_percent_of_the_mean_size": 2.3, "mean_absolute_difference_in_changes_between_members_as_percent_of_their_mean_size": 3.2}, "ωB97M-V against r²SCAN+rVV10": {"on_each_member's_sign": {"agree": 6, "disagree": 0}, "on_each_pair's_order": {"agree": 14, "disagree": 0, "too_close_to_tell": 1}, "mean_difference": 0.0, "mean_absolute_difference_as_percent_of_the_mean_size": 3.6, "mean_absolute_difference_in_changes_between_members_as_percent_of_their_mean_size": 5.4}}}]}